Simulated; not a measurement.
{"formula": "FrTl2In", "space_group": "P2_1/m", "property": "orbital make-up of the electronic states", "method": {"name": "r²SCAN, with Löwdin's projections of the states", "program": "our DFT code", "known_error": "In our tests on 61 crystals, our DFT code and VASP agreed within 0.05 eV on a centre and 1 point on a share nine times in ten, but another choice of orbitals often changes a share by 10 to 60% of itself, and typically moves a centre by 0.1 eV, or by 0.3 for an early metal's d and 0.7 for a metal's p."}, "notes": ["Our DFT code projects the states on free atoms' orbitals, made orthogonal by Löwdin's method, and our own script averages over energy, so counts and shares are approximate.", "A shell's centre is the mean energy of the middle 80% of its filled states, over all its element's atoms, and its marks are the means around their 10% and 90% points. Its count includes its share of the bonds, so a formally empty shell has one too.", "Energies are from the Fermi level, and states are counted down to −17 eV. A shell may have gaps between its marks, so its centre is a mean and needn't be a level. Weight in a distant band can pull a mark far out, and the centre too.", "Densities of states are of both spins, and are converged to about 5%, except beside narrow peaks and in dips. Those at the Fermi level are averaged over about 0.1 eV, so beside a steep edge they take in its tail.", "The empty d shell of Fr isn't projected on, though those of Ca, Sr and Ba are. So the other atoms' figures take in part of that weight, and can read up to about a fifth higher than they would beside one of those three.", "The rest of the states lies in shells that aren't named, such as most elements' outer s, or in no orbital, as between the atoms. Most metals' empty p shells aren't projected on, so their neighbours' counts and shares take in part of that weight.", "These states are calculated without spin–orbit coupling, which would split In 5p and Tl 6p.", "The remaining notes are on the crystal's structure and ground state.", "Nearly all the compounds of Fr from which the hull is built are copies of like elements' compounds, so a missing competing phase is likelier than usual."], "structure": {"cell": {"a": 6.982, "b": 5.038, "c": 9.4, "beta": 111.23}, "sites": [["Fr", "2e", 0.2053, 0.25, 0.4171], ["Tl", "2e", 0.1419, 0.25, 0.8952], ["Tl", "2e", 0.5973, 0.25, 0.2071], ["In", "2e", 0.6856, 0.25, 0.8942]], "relaxed_in": "r²SCAN", "starting_structure": "a guess, made by putting other elements into another crystal's structure, with its cell estimated from like compounds, by learned potentials and a fit to DFT's volumes"}, "values": {"filled_shells": {"Tl 6s": {"electrons_per_atom": 1.6, "centre_eV": -5.98, "lower_mark_eV": -8.6, "upper_mark_eV": -2.6}, "Tl 6p": {"electrons_per_atom": 1.8, "centre_eV": -2.41, "lower_mark_eV": -7.9, "upper_mark_eV": -0.3}, "In 5s": {"electrons_per_atom": 1.3, "centre_eV": -4.86, "lower_mark_eV": -8.6, "upper_mark_eV": -2.4}, "In 5p": {"electrons_per_atom": 1.8, "centre_eV": -2.86, "lower_mark_eV": -8.3, "upper_mark_eV": -0.4}}, "states_at_the_fermi_level_per_eV_per_atom": 0.49, "mean_states_per_eV_per_atom_in_ranges_from_the_fermi_level": {"−1.5 to 0 eV": 0.54, "−0.3 to 0 eV": 0.5, "0 to 0.3 eV": 0.44, "0 to 1.5 eV": 0.48}, "shares_at_the_fermi_level_percent": {"Tl 6p": 53, "In 5p": 25, "Tl 6s": 8, "In 5s": 3, "the rest": 11}, "states_at_the_fermi_level_per_eV_per_atom_of_its_element": {"Tl 6s": 0.075, "Tl 6p": 0.52, "In 5s": 0.059, "In 5p": 0.5}}, "ground_state": {"method": "r²SCAN", "program": "our DFT code", "energy_above_hull_meV_per_atom": 28, "magnetic_order": "none"}, "notes_on_the_results": {"notes": ["Within 1.5 eV of the Fermi level the density of states, per eV and atom and averaged over about 0.1 eV, is highest (0.67) at −1.00 eV. Within 1.5 eV of the Fermi level it is lowest (0.40) at −1.45 eV."]}, "run_times": {"this_property": ["Our DFT code, r²SCAN single point with density of states (8 atoms, 168 k-points, 1,040-point k-mesh for the density of states): 71 s on 16 vCPUs (Intel Xeon)."]}}